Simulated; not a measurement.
{"material": "Fm-3m HfO₂(110) on Pm-3m KTaO₃(110)", "family": "junctions of semiconductors and insulators", "design": {"substrate": "KTaO3", "film": "HfO2 Fm-3m", "fit": 1}, "method": "One abrupt interface between two stoichiometric slabs in vacuum, at 0 K, with the film strained to the substrate. Indices are on the axes of each space group's standard setting. Each crystal was relaxed beforehand in r²SCAN+rVV10 in VASP. The learned potential PET-MAD ranked its faces and endings, and with D3 chose the arrangement, and but for magnetic metals and some other magnets set the film's thinning and inner displacements and each slab's far face, which DFT holds as they are. r²SCAN+rVV10 in our DFT code (PAW, 480 eV, dipole correction) relaxed up to 6 Å on each side of the interface, and the same atoms of each slab alone, for up to three pairs of endings. The values are those of the pair with the highest work of separation less the cost of its two cuts, which is the potential's less what the bare slabs gain in DFT. Band edges are those of the unstrained bulk crystals in HSE06, plus any spin–orbit shift from r²SCAN in VASP, lined up by the atoms' potentials in each slab's middle, and followed to the interface along any field there.", "check_against_measurements": {"summary": "The valence offsets were compared with published measurements on 103 pairs, whatever face was measured, and the conduction offsets on 40, many of them derived from measured gaps. They were 0.91 and 0.93 eV off (root mean square). Half of the valence offsets were within 0.38 eV, but 19 missed by over 1 eV, and the worst by 3.9 eV. Sorted afterwards, those with a face that is said to be made neutral by a partly filled plane, or with a warning of a field, did no better than predicting no change, and those with a gap of over 6 eV were about 1.2 eV off. The work and the dipole are unchecked. About a fifth of the library was added after this comparison: most of its magnets, ordered alloys and semimetals, every crystal of over 24 atoms, and those with Pr, Nd or a noble gas.", "properties": {"valence offset": {"bar": "missed, with a mean error in a change of 0.92 eV, against a bar of 0.35 and 1.76 for predicting no change", "least_change_taken_as_resolved": "0.95 eV"}, "conduction offset": {"bar": "missed, with a mean error in a change of 0.70 eV, against a bar of 0.35 and 1.42 for predicting no change", "least_change_taken_as_resolved": "0.95 eV"}}}, "known_limit": "Our DFT code often warns that a k-mesh, which is shifted off Γ, lacks the crystal's symmetry. For 107 bulk crystals with that warning, the HSE06 gaps were within 0.1 eV of VASP's. Its effect on the slabs is untested.", "warnings": ["Nothing tests how far the two crystals would react in time, or whether this interface could be grown. Other faces, endings or oxygen contents can give very different values."], "caution": "Some of these results are doubtful; see the notes after them.", "substrate": {"formula": "KTaO3", "space_group": "Pm-3m", "lattice_lengths_A": [3.982, 3.982, 3.982], "face": "(110)", "cells_in_the_ending": 1, "outer_planes_before_relaxing": "O, KTaO at 1.4 Å, O₂ at 2.8 Å (the cut goes through a plane of O₂, and leaves it partly filled, with O)", "on_the_relaxed_bare_face": "each element's outermost atom lies at a depth of 0.0 Å for O, 0.7 Å for K and 1.4 Å for Ta", "hse06_gap_eV": 3.43, "r2scan_rvv10_gap_without_spin_orbit_coupling_eV": 2.63, "spin_orbit_coupling_included": true, "bare_ionisation_energy_eV": 7.62, "bare_electron_affinity_eV": 4.19}, "film": {"formula": "HfO2", "space_group": "Fm-3m", "lattice_lengths_A": [5.038, 5.038, 5.038], "face": "(110)", "cells_in_the_ending": 1, "outer_planes_before_relaxing": "HfO₂, HfO₂ at 1.8 Å", "on_the_relaxed_bare_face": "each element's outermost atom lies at a depth of 0.0 Å for O and 0.8 Å for Hf", "note": "The lattice lengths are the unstrained crystal's, and the bare levels the strained film's.", "hse06_gap_eV": 5.43, "r2scan_rvv10_gap_without_spin_orbit_coupling_eV": 4.29, "spin_orbit_coupling_included": true, "bare_ionisation_energy_eV": 7.38, "bare_electron_affinity_eV": 1.95}, "fit": "4 cells of HfO₂(110) on 3 of KTaO₃(110), with [1-10] along [1-11], in 67.3 Å² and 237 atoms; the film is strained by −3.2% and −3.2% in the plane and +3.1% along its normal", "values": {"valence_offset_eV": 0.79, "conduction_offset_eV": 2.79, "work_of_separation_J_per_m2": 1.94, "shortest_distance_across_A": 1.91, "interface_dipole_eV": 0.56, "alignment": "staggered (type II), with the lower conduction edge in KTaO₃ and the higher valence edge in HfO₂"}, "standard_errors": {}, "definitions": {"valence_offset_eV": "The film's valence edge less the substrate's.", "conduction_offset_eV": "The film's conduction edge less the substrate's.", "work_of_separation_J_per_m2": "The energy to part the interface into two relaxed slabs, with the film still strained.", "shortest_distance_across_A": "The shortest distance between an atom of the substrate and one of the film.", "interface_dipole_eV": "How far joining raises the film's levels against the substrate's, from where a common vacuum level puts them."}, "search": ["the learned potential PET-MAD, with D3's dispersion, relaxed 32 placings, and has a work of separation of 1.95 J/m² for this one", "KTaO₃ ends, before relaxing and in one cell of its face, in O, KTaO at 1.4 Å, O₂ at 2.8 Å (the cut goes through a plane of O₂, and leaves it partly filled, with O)", "HfO₂ ends, before relaxing and in one cell of its face, in HfO₂, HfO₂ at 1.8 Å"], "other_endings": [], "bonding": "shortest distance across 1.91 Å (O–Ta, the film's atom first); contacts within 1.17 times their covalent radii and 0.7 Å of both atoms' shortest: O–Ta 1.5 per nm² at 1.91 Å, Hf–O 4.5 per nm² at 2.06–2.10 Å, O–K 3.0 per nm² at 2.93–3.06 Å", "structure": {"cell_A": [[3.982, 5.631, 0.0], [-7.964, 5.631, 0.0], [0.0, 0.0, 53.76]], "symbols": "O K Ta O O O K Ta O O O K Ta O O O K Ta O O O K Ta O O O K Ta O O O K Ta O O O K Ta O O O K Ta O O O K Ta O O O K Ta O O O K Ta O O O K Ta O O O K Ta O O O K Ta O O O K Ta O O O K Ta O O O K Ta O O O K Ta O O O K Ta O O O K Ta O O Hf O O Hf O O Hf O O Hf O O Hf O O Hf O O Hf O O Hf O O Hf O O Hf O O Hf O O Hf O O Hf O O Hf O O Hf O O Hf O O Hf O O Hf O O Hf O O Hf O O Hf O O Hf O O Hf O O Hf O O Hf O O Hf O O Hf O O Hf O O Hf O O Hf O O Hf O O Hf O O Hf O O Hf O O Hf O O Hf O O Hf O O Hf O O Hf O O Hf O O Hf O O Hf O O Hf O O Hf O O", "substrate_atoms": 105, "positions_from_the_learned_potential_A": [[-1.99, 9.61, 6.93], [-3.98, 5.55, 7.69], [-2.0, 8.53, 8.36], [-3.98, 8.21, 8.28], [-1.99, 6.77, 9.48], [-1.99, 9.72, 9.76], [-3.98, 8.45, 11.1], [-1.99, 5.68, 11.05], [-3.98, 5.62, 11.09], [-1.99, 9.86, 12.46], [-1.99, 7.04, 12.46], [-3.98, 5.63, 13.87], [-1.99, 8.45, 13.87], [-3.98, 8.45, 13.87], [-1.99, 7.04, 15.28], [-1.99, 9.86, 15.28], [-3.98, 8.45, 16.69], [-1.99, 5.63, 16.69], [-3.98, 5.63, 16.69], [-1.99, 9.86, 18.09], [-1.99, 7.04, 18.09], [-3.98, 5.63, 19.5], [-1.99, 8.45, 19.5], [-3.98, 8.45, 19.5], [-2.0, 7.02, 20.89], [-1.99, 9.81, 20.96], [-4.02, 8.47, 22.32], [-2.01, 5.63, 22.21], [-3.97, 5.6, 22.3], [-5.96, 4.3, 23.87], [-2.05, 6.98, 23.68], [-4.11, 5.7, 25.63], [-1.95, 8.27, 24.98], [-3.93, 8.41, 25.13], [-1.74, 7.27, 26.53], [1.99, 3.97, 6.93], [-3.98, 11.18, 7.69], [1.98, 2.9, 8.36], [-0.0, 2.58, 8.28], [-5.97, 6.77, 9.48], [1.99, 4.09, 9.76], [-0.0, 2.82, 11.1], [-5.97, 5.68, 11.05], [-3.98, 11.25, 11.09], [1.99, 4.22, 12.46], [-5.97, 7.04, 12.46], [0.0, 0.0, 13.87], [1.99, 2.82, 13.87], [-0.0, 2.82, 13.87], [-5.97, 7.04, 15.28], [1.99, 4.22, 15.28], [-0.0, 2.82, 16.69], [-5.97, 5.63, 16.69], [0.0, 0.0, 16.69], [1.99, 4.22, 18.09], [-5.97, 7.04, 18.09], [0.0, 0.0, 19.5], [1.99, 2.82, 19.5], [-0.0, 2.82, 19.5], [-5.97, 7.03, 20.93], [1.99, 4.24, 20.91], [0.03, 2.8, 22.33], [-5.98, 5.66, 22.39], [-7.96, 5.63, 22.35], [1.95, 4.2, 23.71], [-5.93, 7.04, 23.76], [-7.89, 5.65, 25.22], [-5.94, 8.48, 25.24], [-0.05, 2.86, 25.19], [2.26, 4.3, 26.44], [-1.99, 3.97, 6.93], [-0.0, 5.55, 7.69], [-2.0, 2.9, 8.36], [-0.0, 8.21, 8.28], [1.99, 6.77, 9.48], [-1.99, 4.09, 9.76], [-3.98, 2.82, 11.1], [1.99, 5.68, 11.05], [-0.0, 5.62, 11.09], [-1.99, 4.22, 12.46], [1.99, 7.04, 12.46], [-0.0, 5.63, 13.87], [-1.99, 2.82, 13.87], [0.0, 8.45, 13.87], [1.99, 7.04, 15.28], [-1.99, 4.22, 15.28], [0.0, 8.45, 16.69], [1.99, 5.63, 16.69], [-0.0, 5.63, 16.69], [-1.99, 4.22, 18.09], [1.99, 7.04, 18.09], [-0.0, 5.63, 19.5], [-1.99, 2.82, 19.5], [0.0, 8.45, 19.5], [-1.99, 1.45, 20.95], [-1.98, 4.23, 20.9], [0.0, 8.44, 22.25], [1.96, 5.61, 22.39], [-0.01, 5.67, 22.3], [-1.94, 4.27, 23.7], [2.01, 6.95, 23.88], [0.07, 5.56, 25.7], [-2.0, 2.98, 25.0], [-0.0, 8.4, 24.89], [-2.35, 3.95, 26.54], [-3.03, 4.22, 46.57], [0.95, 7.74, 46.83], [2.96, 6.32, 46.83], [1.95, 7.03, 45.1], [-0.03, 2.1, 44.94], [-0.06, 6.34, 44.94], [-1.03, 7.03, 43.05], [0.99, 7.72, 43.11], [2.94, 6.33, 43.11], [1.95, 7.03, 41.27], [1.97, 4.91, 41.27], [-2.05, 3.53, 41.27], [-1.03, 7.03, 39.44], [0.98, 7.72, 39.44], [2.93, 6.34, 39.44], [1.95, 7.03, 37.6], [1.97, 4.91, 37.6], [-0.06, 6.34, 37.6], [-1.03, 7.03, 35.77], [0.98, 7.72, 35.77], [2.93, 6.34, 35.77], [1.95, 7.03, 33.93], [1.97, 4.91, 33.93], [-0.06, 6.34, 33.93], [-0.98, 7.05, 32.15], [-2.9, 2.09, 32.03], [3.01, 6.26, 32.27], [1.8, 7.16, 30.11], [1.99, 5.12, 30.24], [-0.16, 6.37, 30.36], [-1.19, 7.13, 28.52], [0.76, 7.77, 28.49], [-1.15, 0.91, 28.18], [0.96, 1.4, 46.57], [-3.03, 10.56, 46.83], [-1.02, 9.13, 46.83], [-2.03, 9.85, 45.1], [-4.01, 4.92, 44.94], [-4.04, 9.16, 44.94], [2.95, 4.21, 43.05], [-2.99, 10.53, 43.11], [-1.04, 9.15, 43.11], [-2.03, 9.85, 41.27], [-2.01, 7.72, 41.27], [-6.03, 6.34, 41.27], [2.95, 4.22, 39.44], [-3.0, 10.54, 39.44], [-1.05, 9.16, 39.44], [-2.03, 9.85, 37.6], [-2.01, 7.72, 37.6], [-4.04, 9.16, 37.6], [2.95, 4.22, 35.77], [-3.0, 10.54, 35.77], [-1.05, 9.16, 35.77], [-2.03, 9.85, 33.93], [-2.01, 7.72, 33.93], [-4.04, 9.16, 33.93], [2.96, 4.23, 32.08], [-2.95, 10.52, 31.81], [-0.98, 9.07, 32.29], [-2.14, 9.96, 29.85], [-2.03, 7.92, 30.24], [-4.25, 9.01, 29.92], [2.79, 4.51, 28.41], [-3.2, 10.6, 28.22], [-5.01, 3.76, 28.21], [-1.04, 7.03, 46.57], [-1.04, 4.92, 46.83], [0.97, 3.5, 46.83], [-0.04, 4.22, 45.1], [1.96, 4.92, 44.94], [-2.05, 3.53, 44.94], [-3.02, 4.21, 43.05], [-1.0, 4.9, 43.11], [0.95, 3.52, 43.11], [-0.04, 4.22, 41.27], [-0.02, 2.09, 41.27], [-0.06, 6.34, 41.27], [-3.02, 4.22, 39.44], [-1.01, 4.91, 39.44], [0.94, 3.53, 39.44], [-0.04, 4.22, 37.6], [-0.02, 2.09, 37.6], [-2.05, 3.53, 37.6], [-3.02, 4.22, 35.77], [-1.01, 4.91, 35.77], [0.94, 3.53, 35.77], [-0.04, 4.22, 33.93], [-0.02, 2.09, 33.93], [-2.05, 3.53, 33.93], [-3.05, 4.2, 32.13], [-0.98, 4.84, 32.14], [1.01, 3.51, 32.0], [-0.06, 4.28, 30.2], [-0.17, 2.02, 30.32], [-2.06, 3.66, 30.19], [-3.03, 4.28, 28.5], [-0.97, 5.11, 28.42], [1.06, 3.42, 28.61], [2.95, 4.22, 46.57], [-5.02, 7.74, 46.83], [-3.01, 6.32, 46.83], [-4.02, 7.03, 45.1], [-2.02, 7.73, 44.94], [-6.03, 6.34, 44.94], [0.96, 1.4, 43.05], [-4.98, 7.72, 43.11], [-3.03, 6.33, 43.11], [-4.02, 7.03, 41.27], [-4.0, 4.91, 41.27], [-4.04, 9.16, 41.27], [0.96, 1.4, 39.44], [-4.99, 7.72, 39.44], [-3.04, 6.34, 39.44], [-4.02, 7.03, 37.6], [-4.0, 4.91, 37.6], [-6.03, 6.34, 37.6], [0.96, 1.4, 35.77], [-4.99, 7.72, 35.77], [-3.04, 6.34, 35.77], [-4.02, 7.03, 33.93], [-4.0, 4.91, 33.93], [-6.03, 6.34, 33.93], [0.91, 1.41, 32.08], [-4.97, 7.68, 32.1], [-2.96, 6.34, 32.06], [-3.96, 6.98, 30.35], [-4.16, 4.85, 30.39], [-5.96, 6.52, 29.92], [0.77, 1.45, 28.42], [-6.14, 7.18, 26.64], [-3.28, 6.37, 28.5]], "relaxed_positions_A": [[-1.99, 9.61, 6.93], [-3.98, 5.55, 7.69], [-2.0, 8.53, 8.36], [-3.98, 8.21, 8.28], [-1.99, 6.77, 9.48], [-1.99, 9.72, 9.76], [-3.98, 8.45, 11.1], [-1.99, 5.68, 11.05], [-3.98, 5.62, 11.09], [-1.99, 9.86, 12.46], [-1.99, 7.04, 12.46], [-3.98, 5.63, 13.87], [-1.99, 8.45, 13.87], [-3.98, 8.45, 13.87], [-1.99, 7.04, 15.28], [-1.99, 9.86, 15.28], [-3.98, 8.45, 16.69], [-1.99, 5.63, 16.69], [-3.98, 5.63, 16.69], [-1.99, 9.86, 18.09], [-1.99, 7.04, 18.09], [-3.98, 5.63, 19.5], [-1.99, 8.45, 19.5], [-3.98, 8.45, 19.5], [-2.0, 7.02, 20.88], [-1.99, 9.81, 20.95], [-4.02, 8.47, 22.31], [-1.99, 5.63, 22.21], [-3.97, 5.6, 22.29], [-5.96, 4.31, 23.87], [-2.05, 6.99, 23.66], [-4.12, 5.7, 25.63], [-1.95, 8.27, 24.97], [-3.94, 8.41, 25.12], [-1.75, 7.26, 26.51], [1.99, 3.97, 6.93], [-3.98, 11.18, 7.69], [1.98, 2.9, 8.36], [-0.0, 2.58, 8.28], [-5.97, 6.77, 9.48], [1.99, 4.09, 9.76], [-0.0, 2.82, 11.1], [-5.97, 5.68, 11.05], [-3.98, 11.25, 11.09], [1.99, 4.22, 12.46], [-5.97, 7.04, 12.46], [0.0, 0.0, 13.87], [1.99, 2.82, 13.87], [0.0, 2.82, 13.87], [-5.97, 7.04, 15.28], [1.99, 4.22, 15.28], [0.0, 2.82, 16.69], [-5.97, 5.63, 16.69], [0.0, 0.0, 16.69], [1.99, 4.22, 18.09], [-5.97, 7.04, 18.09], [0.0, 0.0, 19.5], [1.99, 2.82, 19.5], [0.0, 2.82, 19.5], [-5.97, 7.03, 20.92], [1.99, 4.24, 20.91], [0.04, 2.8, 22.32], [-5.96, 5.66, 22.39], [-7.96, 5.63, 22.35], [1.94, 4.2, 23.7], [-5.93, 7.04, 23.74], [-7.9, 5.66, 25.21], [-5.93, 8.48, 25.24], [-0.05, 2.85, 25.17], [2.25, 4.3, 26.43], [-1.99, 3.97, 6.93], [-0.0, 5.55, 7.69], [-2.0, 2.9, 8.36], [-0.0, 8.21, 8.28], [1.99, 6.77, 9.48], [-1.99, 4.09, 9.76], [-3.98, 2.82, 11.1], [1.99, 5.68, 11.05], [-0.0, 5.62, 11.09], [-1.99, 4.22, 12.46], [1.99, 7.04, 12.46], [0.0, 5.63, 13.87], [-1.99, 2.82, 13.87], [0.0, 8.45, 13.87], [1.99, 7.04, 15.28], [-1.99, 4.22, 15.28], [0.0, 8.45, 16.69], [1.99, 5.63, 16.69], [0.0, 5.63, 16.69], [-1.99, 4.22, 18.09], [1.99, 7.04, 18.09], [0.0, 5.63, 19.5], [-1.99, 2.82, 19.5], [0.0, 8.45, 19.5], [-1.99, 1.45, 20.95], [-1.98, 4.23, 20.89], [0.0, 8.45, 22.25], [1.99, 5.61, 22.38], [-0.02, 5.66, 22.29], [-1.95, 4.27, 23.69], [2.0, 6.94, 23.87], [0.06, 5.56, 25.67], [-2.0, 2.97, 24.99], [-0.0, 8.4, 24.89], [-2.35, 3.94, 26.53], [-3.03, 4.22, 46.57], [0.95, 7.74, 46.82], [2.96, 6.32, 46.83], [1.95, 7.04, 45.1], [-0.04, 2.1, 44.94], [-0.06, 6.34, 44.94], [-1.03, 7.03, 43.04], [0.99, 7.72, 43.11], [2.94, 6.34, 43.11], [1.95, 7.03, 41.27], [1.97, 4.91, 41.27], [-2.05, 3.53, 41.27], [-1.04, 7.03, 39.44], [0.97, 7.72, 39.44], [2.93, 6.34, 39.44], [1.95, 7.03, 37.6], [1.97, 4.91, 37.6], [-0.06, 6.34, 37.6], [-1.04, 7.03, 35.76], [0.97, 7.72, 35.76], [2.93, 6.34, 35.76], [1.95, 7.03, 33.93], [1.97, 4.91, 33.93], [-0.06, 6.34, 33.93], [-0.98, 7.05, 32.15], [-2.89, 2.09, 32.02], [3.0, 6.26, 32.26], [1.79, 7.17, 30.11], [1.99, 5.14, 30.23], [-0.18, 6.36, 30.35], [-1.2, 7.13, 28.51], [0.75, 7.78, 28.5], [-1.16, 0.92, 28.15], [0.95, 1.4, 46.57], [-3.04, 10.56, 46.82], [-1.02, 9.14, 46.83], [-2.04, 9.85, 45.1], [-4.02, 4.92, 44.94], [-4.04, 9.16, 44.94], [2.95, 4.21, 43.04], [-3.0, 10.53, 43.11], [-1.04, 9.15, 43.11], [-2.03, 9.85, 41.27], [-2.01, 7.72, 41.27], [-6.03, 6.34, 41.27], [2.95, 4.22, 39.44], [-3.01, 10.54, 39.44], [-1.06, 9.16, 39.44], [-2.03, 9.85, 37.6], [-2.01, 7.72, 37.6], [-4.04, 9.16, 37.6], [2.95, 4.22, 35.76], [-3.01, 10.54, 35.76], [-1.06, 9.16, 35.76], [-2.03, 9.85, 33.93], [-2.01, 7.72, 33.93], [-4.04, 9.16, 33.93], [2.97, 4.23, 32.06], [-2.95, 10.52, 31.8], [-0.98, 9.07, 32.28], [-2.13, 9.97, 29.84], [-2.03, 7.93, 30.23], [-4.26, 9.02, 29.93], [2.78, 4.52, 28.41], [-3.22, 10.61, 28.22], [-5.02, 3.78, 28.17], [-1.04, 7.03, 46.57], [-1.05, 4.93, 46.82], [0.97, 3.5, 46.83], [-0.04, 4.22, 45.1], [1.95, 4.92, 44.94], [-2.05, 3.53, 44.94], [-3.02, 4.21, 43.04], [-1.01, 4.9, 43.11], [0.95, 3.52, 43.11], [-0.04, 4.22, 41.27], [-0.02, 2.09, 41.27], [-0.06, 6.34, 41.27], [-3.03, 4.22, 39.44], [-1.02, 4.91, 39.44], [0.94, 3.53, 39.44], [-0.04, 4.22, 37.6], [-0.02, 2.09, 37.6], [-2.05, 3.53, 37.6], [-3.03, 4.22, 35.76], [-1.02, 4.91, 35.76], [0.94, 3.53, 35.76], [-0.04, 4.22, 33.93], [-0.02, 2.09, 33.93], [-2.05, 3.53, 33.93], [-3.05, 4.21, 32.13], [-0.97, 4.82, 32.14], [1.02, 3.51, 31.97], [-0.06, 4.28, 30.19], [-0.18, 2.0, 30.31], [-2.05, 3.67, 30.18], [-3.03, 4.28, 28.48], [-0.96, 5.11, 28.39], [1.05, 3.42, 28.61], [2.94, 4.22, 46.57], [-5.03, 7.74, 46.82], [-3.01, 6.32, 46.83], [-4.03, 7.04, 45.1], [-2.03, 7.73, 44.94], [-6.03, 6.34, 44.94], [0.96, 1.4, 43.04], [-4.99, 7.72, 43.11], [-3.04, 6.34, 43.11], [-4.02, 7.03, 41.27], [-4.0, 4.91, 41.27], [-4.04, 9.16, 41.27], [0.95, 1.4, 39.44], [-5.0, 7.72, 39.44], [-3.05, 6.34, 39.44], [-4.02, 7.03, 37.6], [-4.0, 4.91, 37.6], [-6.03, 6.34, 37.6], [0.95, 1.4, 35.76], [-5.0, 7.72, 35.76], [-3.05, 6.34, 35.76], [-4.02, 7.03, 33.93], [-4.0, 4.91, 33.93], [-6.03, 6.34, 33.93], [0.91, 1.41, 32.07], [-4.96, 7.66, 32.1], [-2.95, 6.33, 32.04], [-3.96, 6.98, 30.34], [-4.16, 4.85, 30.38], [-5.95, 6.53, 29.89], [0.76, 1.45, 28.41], [-6.16, 7.18, 26.62], [-3.28, 6.38, 28.49]], "largest_force_eV_per_A": 0.016}, "notes_on_the_results": {"warnings": ["KTaO₃'s bare levels, and so the dipole, are those of its partly filled plane, and may be far from a real surface's. So may the line-up, where the crystals hardly bond.", "In the slab of HfO₂, the elements' potentials have shifted from the bulk's by amounts that differ by 0.36 eV, and their mean places its edges.", "The joined cell has rearranged, moving an atom of O in KTaO₃ by 2.6 Å and an atom of O in HfO₂ by 2.2 Å, and another search could end elsewhere.", "The crystals have begun to react or mix, and the values include that. These atoms have lost at least half of their shortest bonds to their own crystal, and are bonded to the other: 1 O of HfO₂ (from Hf to Ta)."]}, "run_times": ["structure search with the learned potential PET-MAD and D3 (237 atoms): 766 s on 16 vCPUs (AMD EPYC).", "r²SCAN+rVV10 potentials and edges of a bulk crystal in our DFT code, 2 runs (3 to 5 atoms): 4 to 7 s each on 16 vCPUs (AMD EPYC, Intel Xeon).", "HSE06 band edges of a bulk crystal in our DFT code, 2 runs (3 to 5 atoms): 6 to 8 s each on 16 vCPUs (AMD EPYC, Intel Xeon).", "r²SCAN+rVV10 relaxation of a slab in our DFT code, 3 runs (105 to 237 atoms): 90 to 1,348 s each on 16 vCPUs (Intel Xeon).", "r²SCAN+rVV10 single point of a slab in our DFT code, 3 runs (105 to 237 atoms): 115 to 576 s each on 16 vCPUs (Intel Xeon)."]}